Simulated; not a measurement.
{"formula": "Y3NiPd2", "space_group": "P2_1/m", "property": "Bader charges", "method": {"name": "r²SCAN, with Bader's analysis of the density", "program": "our DFT code", "known_error": "In our tests on over 100 crystals, our DFT code's and VASP's mean charges of an element differed by 0.01 e in the median, and by about 0.3 e at most, in perchlorates, where our DFT code's match a calculation with all the electrons."}, "notes": ["Sites are numbered by element in the order of the structure's list, and are given only where an element's atoms differ by 0.05 e or more.", "A Bader charge is not an oxidation state: in a salt it's usually smaller, and in an alloy it also counts how the atoms share the space.", "Our own script averages the atoms' charges, and gives any maximum of the density on a bond between two like atoms of a non-metal or metalloid to those atoms.", "Electrons between the atoms, as in an electride, count as an atom's unless the density has a maximum there."], "structure": {"cell": {"a": 5.508, "b": 4.446, "c": 10.65, "beta": 97.17}, "sites": [["Y", "2e", 0.0952, 0.25, 0.2831], ["Y", "2e", 0.2392, 0.25, 0.9575], ["Y", "2e", 0.3878, 0.25, 0.6246], ["Ni", "2e", 0.7203, 0.25, 0.8593], ["Pd", "2e", 0.5719, 0.25, 0.1902], ["Pd", "2e", 0.8553, 0.25, 0.5285]], "relaxed_in": "r²SCAN", "starting_structure": "a guess, made by putting other elements into another crystal's structure, and relaxing or resizing it with learned potentials"}, "values": {"mean_charges_e": {"Y": 1.6, "Ni": -1.41, "Pd": -1.69}, "charges_of_unlike_sites_e": {"Y1": 1.6, "Y2": 1.56, "Y3": 1.63, "Pd1": -1.74, "Pd2": -1.63}, "mean_basin_volumes_Å3": {"Y": 16.5, "Ni": 24.0, "Pd": 28.0}}, "ground_state": {"method": "r²SCAN", "program": "our DFT code", "energy_above_hull_meV_per_atom": 16, "magnetic_order": "none"}, "run_times": {"this_property": ["Our DFT code, r²SCAN single point with Bader charges (12 atoms, 360 k-points): 24 s on 16 vCPUs (AMD EPYC)."]}}